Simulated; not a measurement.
{"series": "The (100) films of CoSi2 (fluorite) with both faces ending in Si, with Cl on the upper face", "what_changes": "the thickness", "about": "These values are gathered from the members' own records, and the series may have further members that aren't given here. A pair of members is compared in the methods that have both. The methods disagree on it if two put it in opposite orders, each by more than any stated margin, and it's otherwise too close to tell if one is within that margin. Signs are counted likewise. A percentage is null where the mean size is within the margin. Agreement between methods doesn't show that they're right.", "quantities": [{"quantity": "the ballistic conductance per area along [011], in 1/(fΩ m²)", "methods_and_checks": ["Plane-wave DFT in VASP, for perfect, free-standing cuts through the crystal, relaxed in r²SCAN, and scaled to each other method's lattice. The cover has one atom in each repeat of the bare film, or 7.1 per nm². It's perfectly ordered, so it changes the bands but scatters nothing. Its atoms lie 3.8 Å apart, in rows that are 3.8 Å apart and run at 0° to [011] and 45° to [001]. Sizes are nominal. The ballistic conductance counts the open channels at 300 K, and isn't a resistivity. It hasn't been checked against measurements."], "members": [{"member": "0.71 nm, of Co2ClSi6", "r²SCAN": 0.726, "PBEsol": 0.74, "RPBE": 0.76}, {"member": "1.24 nm, of Co4ClSi10", "r²SCAN": 0.792, "PBEsol": 0.798, "RPBE": 0.767}], "agreement": {"margin": 0.02, "all methods": {"on_each_member's_sign": {"agree": 2, "disagree": 0}, "on_each_pair's_order": {"agree": 0, "disagree": 0, "too_close_to_tell": 1}}, "PBEsol against r²SCAN": {"on_each_member's_sign": {"agree": 2, "disagree": 0}, "on_each_pair's_order": {"agree": 1, "disagree": 0}, "mean_difference": 0.01, "mean_absolute_difference_as_percent_of_the_mean_size": 1.3, "mean_absolute_difference_in_changes_between_members_as_percent_of_their_mean_size": 12.1}, "RPBE against r²SCAN": {"on_each_member's_sign": {"agree": 2, "disagree": 0}, "on_each_pair's_order": {"agree": 0, "disagree": 0, "too_close_to_tell": 1}, "mean_difference": 0.0045, "mean_absolute_difference_as_percent_of_the_mean_size": 3.9, "mean_absolute_difference_in_changes_between_members_as_percent_of_their_mean_size": 89.4}}}, {"quantity": "the ballistic conductance per area along [001], in 1/(fΩ m²)", "methods_and_checks": ["Plane-wave DFT in VASP, for perfect, free-standing cuts through the crystal, relaxed in r²SCAN, and scaled to each other method's lattice. The cover has one atom in each repeat of the bare film, or 7.1 per nm². It's perfectly ordered, so it changes the bands but scatters nothing. Its atoms lie 3.8 Å apart, in rows that are 3.8 Å apart and run at 0° to [011] and 45° to [001]. Sizes are nominal. The ballistic conductance counts the open channels at 300 K, and isn't a resistivity. It hasn't been checked against measurements."], "members": [{"member": "0.71 nm, of Co2ClSi6", "r²SCAN": 0.744, "PBEsol": 0.755, "RPBE": 0.765}, {"member": "1.24 nm, of Co4ClSi10", "r²SCAN": 0.786, "PBEsol": 0.788, "RPBE": 0.759}], "agreement": {"margin": 0.02, "all methods": {"on_each_member's_sign": {"agree": 2, "disagree": 0}, "on_each_pair's_order": {"agree": 0, "disagree": 0, "too_close_to_tell": 1}}, "PBEsol against r²SCAN": {"on_each_member's_sign": {"agree": 2, "disagree": 0}, "on_each_pair's_order": {"agree": 1, "disagree": 0}, "mean_difference": 0.0065, "mean_absolute_difference_as_percent_of_the_mean_size": 0.8, "mean_absolute_difference_in_changes_between_members_as_percent_of_their_mean_size": 21.4}, "RPBE against r²SCAN": {"on_each_member's_sign": {"agree": 2, "disagree": 0}, "on_each_pair's_order": {"agree": 0, "disagree": 0, "too_close_to_tell": 1}, "mean_difference": -0.003, "mean_absolute_difference_as_percent_of_the_mean_size": 3.1, "mean_absolute_difference_in_changes_between_members_as_percent_of_their_mean_size": 114.3}}}, {"quantity": "the adsorption energy over half a molecule, in eV", "methods_and_checks": ["Plane-wave DFT in VASP, for perfect, free-standing cuts through the crystal, relaxed in r²SCAN, and scaled to each other method's lattice. The cover has one atom in each repeat of the bare film, or 7.1 per nm². It's perfectly ordered, so it changes the bands but scatters nothing. Its atoms lie 3.8 Å apart, in rows that are 3.8 Å apart and run at 0° to [011] and 45° to [001]. Sizes are nominal. The ballistic conductance counts the open channels at 300 K, and isn't a resistivity. It hasn't been checked against measurements."], "members": [{"member": "0.71 nm, of Co2ClSi6", "r²SCAN": -2.2, "PBEsol": -2.04, "RPBE": -1.79}, {"member": "1.24 nm, of Co4ClSi10", "r²SCAN": -2.23, "PBEsol": -2.07, "RPBE": -1.83}], "agreement": {"margin": 0.03, "all methods": {"on_each_member's_sign": {"agree": 2, "disagree": 0}, "on_each_pair's_order": {"agree": 0, "disagree": 0, "too_close_to_tell": 1}}, "PBEsol against r²SCAN": {"on_each_member's_sign": {"agree": 2, "disagree": 0}, "on_each_pair's_order": {"agree": 0, "disagree": 0, "too_close_to_tell": 1}, "mean_difference": 0.16, "mean_absolute_difference_as_percent_of_the_mean_size": 7.2, "mean_absolute_difference_in_changes_between_members_as_percent_of_their_mean_size": null}, "RPBE against r²SCAN": {"on_each_member's_sign": {"agree": 2, "disagree": 0}, "on_each_pair's_order": {"agree": 0, "disagree": 0, "too_close_to_tell": 1}, "mean_difference": 0.405, "mean_absolute_difference_as_percent_of_the_mean_size": 18.3, "mean_absolute_difference_in_changes_between_members_as_percent_of_their_mean_size": null}}}]}